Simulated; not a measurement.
{"property": "binding of a point defect to a dislocation", "host": "Rh", "host_structure": "fcc", "dislocation": "1/2⟨110⟩ edge dislocation", "burgers_vector": "1/2⟨110⟩, 2.67 Å long", "line": "⟨112⟩", "glide_plane": "{111}", "defect": "interstitial N", "series": ["Interstitials at the 1/2⟨110⟩ edge dislocation in Rh, by defect", "Interstitial N at the dislocations of Rh, by dislocation", "Interstitial N at the 1/2⟨110⟩ edge dislocation in fcc elements, by host"], "definition": "The defect's energy in the perfect crystal less that at its best place found at the core, each over the same cell without it, so that a positive value means attraction. The defect is defined by the atoms added and removed, and may take any shape.", "cell": "A periodic cell of 744 atoms, 9.3 Å long along the line, has two straight dislocations of opposite sign. Each lies 24 Å from the nearest other, and the cell was strained to cancel its mean normal stresses across the line, which leaves shear stresses of up to 1.4 GPa. Like dislocations repeat every 42 Å on a glide plane, which makes a split or spread core narrower than a lone one. One dislocation takes the defect.", "method": "Plane-wave PAW DFT in our DFT code, at 0 K, with no vibrations or spin–orbit coupling. Every run has a cutoff of 330 eV (the middle of its fade, and below the program's default for many elements), with our DFT code's larger frozen core for Rh, and Gaussian smearing of 0.25 eV. PBEsol relaxed the structures, at its own lattice. The values in r²SCAN and RPBE are single points on those, scaled to each one's own volume. Each supercell's energy follows our DFT code's search for lower electronic states, magnetic ones included. The reference is a perfect supercell of 288 atoms with the same length along the line. Forces are under 0.02 eV/Å, with the atoms over 11 Å across the line from the defect held, on a 1×1×2 k-mesh that is shifted by a quarter step. Half-shifted meshes of 2×3×7 and 3×3×7 in the two cells, run from the same moments with no new search, change PBEsol's binding by +0.11 eV, which is added to each method's value. They also decide between places within 0.08 eV.", "search": "At the core the learned potential PET-MAD made 72 relaxations, from unlike hollows and other places and from random leaps. DFT relaxed 4 structures: the lowest of those. The perfect crystal was searched likewise, with 2 in DFT.", "known_errors": "This kind of calculation narrowly missed its check against measurements. r²SCAN gave 9 of 13 bindings within a factor of 1.5 (median error 18%), while H in Al, N in Fe, O in Ta and Ag in Al were 36 to 70% too weak. Differences between like cases had 13 of 16 signs right, but a median error of 53%, where 50% was allowed. That covers only the hosts Al, Fe, Ni, Cu, Ag, Ta and W. In a test with embedded-atom potentials, this cell bound a vacancy 16% more strongly in Al and 26% more strongly in Cu than a cell over twice as wide. In 5 DFT repeats, a line at least half as long again changed the binding by 0.015 eV (3%) on average. In 11 random cases, a search twice as wide and from another seed changed none by over 0.03 eV (3%). On nine bindings in Al, Cu, Mo and W, eight of them in smaller cells, r²SCAN in VASP differed by 0.012 eV (2%) on average, and by at most 0.035 eV (9%). On 27 in Al, Nb and Ta it differed by 0.029 eV (4%) on average, and most for Fe, whose moments differed too: by 0.12 eV (14%) in Ta, and by 0.23 eV in Nb, where our DFT code found no binding. In 58 tests of r²SCAN, PBEsol and RPBE on small cells, these settings gave forces within 0.5% of those at 600 eV with the default cores.", "binding_energy_eV": {"PBEsol": 1.1, "r²SCAN": 1.26, "RPBE": 1.09}, "agreement": "All find attraction. They span 0.17 eV, or 15% of their mean size.", "by_place": {"about": "PBEsol's binding at each unlike place that it relaxed, on the relaxations' mesh, plus the finer meshes' change of the best place's binding. So the other rows can be 0.1 eV off.", "columns": ["x from the core's middle (Å)", "y", "the clean site's volume (% over the crystal's)", "nearest atoms", "binding (eV)"], "rows": [[-2.9, 1.6, 4.8, "4 Rh at 1.89–1.90 Å", 1.1], [-4.0, 2.1, 5.7, "5 Rh at 1.94–2.07 Å", 0.94], [-2.8, 0.9, 3.4, "4 Rh at 1.89–1.95 Å", 0.88], [1.6, 4.4, 4.4, "6 Rh at 1.95–2.07 Å", 0.8]]}, "structures_in_PBEsol": {"about": "Of the main states. Atoms are given in Å from the guest, with z along the line, and at the core y normal to {111}. The crystal's nearest neighbours are 2.67 Å apart. An interstitial's clean site is the six nearest atoms of the clean cell. A Löwdin charge depends on its basis, and suits only a comparison of the two places.", "clean_core": {"atoms_unlike_the_crystal's_by_common_neighbour_analysis_in_4.63_ang_of_line": {"hcp": 10, "other": 8}}, "at_the_core": {"ang_from_the_core's_middle": 3.4, "side": "away from the extra half-plane (stretched)", "clean_site's_Voronoi_volume_percent_over_the_crystal's": 4.8, "nearest_atoms": "4 Rh at 1.89–1.90 Å", "host_atoms_that_moved_over_0.3_bonds": 0, "Lowdin_charge_e": -0.51, "moment_added_to_the_cell_muB": 0.0, "atoms": ["N 0.00 0.00 0.00", "Rh -1.62 -0.41 -0.88", "Rh 0.22 1.88 0.00", "Rh 1.78 -0.38 -0.54", "Rh 0.25 -0.42 1.84", "Rh 0.57 -2.67 0.51", "Rh 0.21 -0.36 -2.92", "Rh -1.26 1.80 2.29", "Rh -2.82 -0.28 1.52", "Rh -1.24 1.80 -2.39", "Rh -0.70 -2.63 -1.78", "Rh -2.67 1.88 -0.05", "Rh -1.97 -2.57 0.59", "Rh 1.69 1.75 -2.32", "Rh 1.75 1.75 2.37", "Rh 3.21 1.76 0.04", "Rh 3.19 -0.37 1.78", "Rh 1.82 -2.60 -1.86", "Rh -0.72 -2.63 2.87"]}, "in_the_perfect_crystal": {"nearest_atoms": "6 Rh at 1.99 Å", "host_atoms_that_moved_over_0.3_bonds": 0, "Lowdin_charge_e": -0.58, "moment_added_to_the_cell_muB": 0.0, "atoms": ["N 0.00 0.00 0.00", "Rh 0.00 -1.15 -1.62", "Rh 0.00 1.15 1.62", "Rh 1.41 -1.15 0.81", "Rh 1.41 1.15 -0.81", "Rh -1.41 -1.15 0.81", "Rh -1.41 1.15 -0.81", "Rh 0.00 -1.11 3.13", "Rh 0.00 1.11 -3.13", "Rh 2.72 1.11 1.57", "Rh -2.72 -1.11 -1.57", "Rh 2.72 -1.11 -1.57", "Rh 0.00 -3.33 0.00", "Rh -2.72 1.11 1.57", "Rh 0.00 3.33 0.00"]}}, "run_times": ["PBEsol relaxation of the host alone in the dipole's cell, with a search for lower electronic states, in our DFT code (744 atoms): 226 s on one H200.", "a search of a defect's sites and shapes, with the learned potential PET-MAD, 2 runs (288 to 744 atoms): 406 to 540 s each on 16 vCPUs (AMD EPYC).", "PBEsol relaxation of the defect in the dipole's cell, with a search for lower electronic states, in our DFT code, 4 runs (745 atoms): 208 to 219 s each on one H200.", "PBEsol single point of the host alone in the dipole's cell, on a finer mesh, in our DFT code (744 atoms): 194 s on one H200.", "PBEsol single point of the defect in the dipole's cell, on a finer mesh, in our DFT code (745 atoms): 191 s on one H200.", "r²SCAN single point of the defect in the dipole's cell, with a search for lower electronic states, in our DFT code (745 atoms): 370 s on one H200.", "r²SCAN single point of the host alone in the dipole's cell, with a search for lower electronic states, in our DFT code (744 atoms): 344 s on one H200.", "RPBE single point of the defect in the dipole's cell, with a search for lower electronic states, in our DFT code (745 atoms): 217 s on one H200.", "RPBE single point of the host alone in the dipole's cell, with a search for lower electronic states, in our DFT code (744 atoms): 210 s on one H200.", "PBEsol relaxation of the host alone in the perfect supercell, with a search for lower electronic states, in our DFT code (288 atoms): 783 s on 16 vCPUs (AMD EPYC).", "PBEsol relaxation of the defect in the perfect supercell, with a search for lower electronic states, in our DFT code, 2 runs (289 atoms): 1,335 to 1,457 s each on 16 vCPUs (AMD EPYC).", "PBEsol single point of the host alone in the perfect supercell, on a finer mesh, in our DFT code (288 atoms): 35 s on one H200.", "PBEsol single point of the defect in the perfect supercell, on a finer mesh, in our DFT code (289 atoms): 37 s on one H200.", "r²SCAN single point of the defect in the perfect supercell, with a search for lower electronic states, in our DFT code (289 atoms): 2,122 s on 16 vCPUs (AMD EPYC).", "r²SCAN single point of the host alone in the perfect supercell, with a search for lower electronic states, in our DFT code (288 atoms): 1,391 s on 16 vCPUs (AMD EPYC).", "RPBE single point of the defect in the perfect supercell, with a search for lower electronic states, in our DFT code (289 atoms): 1,751 s on 16 vCPUs (Intel Xeon).", "RPBE single point of the host alone in the perfect supercell, with a search for lower electronic states, in our DFT code (288 atoms): 789 s on 16 vCPUs (AMD EPYC)."]}